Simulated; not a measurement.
{"series": "Wet etching by water, helped by NH₃, with 3 further water molecules: Si–NHSiH₃, with NH₂ or F on the centre", "what_changes": "the number of F groups on the centre", "about": "These values are gathered from the members' own records, and the series may have further members that aren't given here. A pair of members is compared in the methods that have both. The methods disagree on it if two put it in opposite orders, each by more than any stated margin, and it's otherwise too close to tell if one is within that margin. Signs are counted likewise. A percentage is null where the mean size is within the margin. Agreement between methods doesn't show that they're right.", "quantities": [{"quantity": "the free-energy barrier at 25 °C, in kJ/mol, as the largest rise from the separate reactants, their complex or an intermediate", "methods_and_checks": ["Each cluster is a free molecule, whose name gives the bond that breaks after a dash, or as atoms 1 and 2 of its SMILES, and one step's rate isn't a film's etch rate. The functionals' values are def2-TZVPD single points by PySCF 2.15.1, in SMD water unless another continuum is named, on B3LYP-D4's structures, which a learned potential proposed, and with B3LYP-D4's vibrations. Any CCSD(T) is Psi4 1.11's DLPNO, with MP2's correction to the basis limit and ωB97M-V's solvation. The separate reactants are the cluster alone, and the etchant with its waters, each at 1 mol/L but for water, which is pure. Every method's barrier is along the path whose top is the lowest found by ωB97M-V, though it may start from a minimum beside that path, and every method's highest free energy is on that same path, which needn't be the lowest by the other methods. These calculations missed their check against measurements. ωB97M-V's barriers are 13 kJ/mol (17%) off on average for molecules in water, and order 49 of 53 clearly different pairs rightly, but its differences are about as far off as the measured ones are large. Against films' etch rates it's 27 kJ/mol (30%) off for Si, Ge and their compounds, and 44 (54%) too low for metals' oxides. It orders only 24 of 35 clear pairs of films rightly, and wrongly makes nitride faster than silica in dilute HF, and Ge slower than Si in H₂O₂.", "Water's own path also runs in such a bath, so a barrier above water's doesn't mean that this etchant slows the step."]}, {"quantity": "the path's highest free energy above the separate reactants at 25 °C, in kJ/mol", "methods_and_checks": ["Each cluster is a free molecule, whose name gives the bond that breaks after a dash, or as atoms 1 and 2 of its SMILES, and one step's rate isn't a film's etch rate. The functionals' values are def2-TZVPD single points by PySCF 2.15.1, in SMD water unless another continuum is named, on B3LYP-D4's structures, which a learned potential proposed, and with B3LYP-D4's vibrations. Any CCSD(T) is Psi4 1.11's DLPNO, with MP2's correction to the basis limit and ωB97M-V's solvation. The separate reactants are the cluster alone, and the etchant with its waters, each at 1 mol/L but for water, which is pure. Every method's barrier is along the path whose top is the lowest found by ωB97M-V, though it may start from a minimum beside that path, and every method's highest free energy is on that same path, which needn't be the lowest by the other methods. These calculations missed their check against measurements. ωB97M-V's barriers are 13 kJ/mol (17%) off on average for molecules in water, and order 49 of 53 clearly different pairs rightly, but its differences are about as far off as the measured ones are large. Against films' etch rates it's 27 kJ/mol (30%) off for Si, Ge and their compounds, and 44 (54%) too low for metals' oxides. It orders only 24 of 35 clear pairs of films rightly, and wrongly makes nitride faster than silica in dilute HF, and Ge slower than Si in H₂O₂.", "Water's own path also runs in such a bath, so a barrier above water's doesn't mean that this etchant slows the step."], "members": [{"member": "Si(NH₂)₃–NHSiH₃", "ωB97M-V": 69.9, "PBE0-D3(BJ)": 57.1, "r²SCAN-D4": 50.4, "LC-ωPBE-D3(BJ)": 65.6, "ωB97M-V in C-PCM": 88.0}, {"member": "Si(NH₂)₂F–NHSiH₃", "ωB97M-V": 48.6, "PBE0-D3(BJ)": 46.6, "r²SCAN-D4": 41.6, "LC-ωPBE-D3(BJ)": 49.8, "ωB97M-V in C-PCM": 57.0}, {"member": "Si(NH₂)F₂–NHSiH₃", "ωB97M-V": 41.3, "PBE0-D3(BJ)": 42.7, "r²SCAN-D4": 40.1, "LC-ωPBE-D3(BJ)": 43.2, "ωB97M-V in C-PCM": 49.3}, {"member": "SiF₃–NHSiH₃", "ωB97M-V": 26.6, "PBE0-D3(BJ)": 28.3, "r²SCAN-D4": 24.4, "LC-ωPBE-D3(BJ)": 28.6, "ωB97M-V in C-PCM": 33.3}], "agreement": {"margin": 4.0, "all methods": {"on_each_member's_sign": {"agree": 4, "disagree": 0}, "on_each_pair's_order": {"agree": 5, "disagree": 0, "too_close_to_tell": 1}}, "PBE0-D3(BJ) against ωB97M-V": {"on_each_member's_sign": {"agree": 4, "disagree": 0}, "on_each_pair's_order": {"agree": 5, "disagree": 0, "too_close_to_tell": 1}, "mean_difference": -2.92, "mean_absolute_difference_as_percent_of_the_mean_size": 9.6, "mean_absolute_difference_in_changes_between_members_as_percent_of_their_mean_size": 34.2}, "r²SCAN-D4 against ωB97M-V": {"on_each_member's_sign": {"agree": 4, "disagree": 0}, "on_each_pair's_order": {"agree": 5, "disagree": 0, "too_close_to_tell": 1}, "mean_difference": -7.48, "mean_absolute_difference_as_percent_of_the_mean_size": 16.0, "mean_absolute_difference_in_changes_between_members_as_percent_of_their_mean_size": 43.5}, "LC-ωPBE-D3(BJ) against ωB97M-V": {"on_each_member's_sign": {"agree": 4, "disagree": 0}, "on_each_pair's_order": {"agree": 6, "disagree": 0}, "mean_difference": 0.2, "mean_absolute_difference_as_percent_of_the_mean_size": 5.0, "mean_absolute_difference_in_changes_between_members_as_percent_of_their_mean_size": 14.3}, "ωB97M-V in C-PCM against ωB97M-V": {"on_each_member's_sign": {"agree": 4, "disagree": 0}, "on_each_pair's_order": {"agree": 6, "disagree": 0}, "mean_difference": 10.3, "mean_absolute_difference_as_percent_of_the_mean_size": 22.1, "mean_absolute_difference_in_changes_between_members_as_percent_of_their_mean_size": 25.2}}}]}